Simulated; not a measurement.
{"formula": "V2S9", "space_group": "C2/c", "property": "Bader charges", "method": {"name": "r²SCAN+rVV10, with Bader's analysis of the density", "program": "our DFT code", "known_error": "In our tests on over 100 crystals, our DFT code's and VASP's mean charges of an element differed by 0.01 e in the median, and by about 0.3 e at most, in perchlorates, where our DFT code's match a calculation with all the electrons."}, "notes": ["Sites are numbered by element in the order of the structure's list, and are given only where an element's atoms differ by 0.05 e or more.", "A Bader charge is not an oxidation state: in a salt it's usually smaller, and in an alloy it also counts how the atoms share the space.", "Our own script averages the atoms' charges, and gives any maximum of the density on a bond between two like atoms of a non-metal or metalloid to those atoms.", "The remaining notes are on the crystal's structure and ground state.", "Without a U, the gap in r²SCAN+rVV10 of a compound with moments on an open d shell can be several times too narrow.", "r²SCAN+rVV10 can choose the wrong magnetic order, or give one to a crystal that really has none."], "structure": {"cell": {"a": 10.148, "b": 11.876, "c": 7.715, "beta": 95.23}, "sites": [["V", "8f", 0.1279, 0.2324, 0.4107], ["S", "4e", 0, 0.0882, 0.25], ["S", "8f", 0.0594, 0.1539, 0.974], ["S", "8f", 0.1014, 0.3028, 0.1028], ["S", "8f", 0.1672, 0.3454, 0.6668], ["S", "8f", 0.2357, 0.411, 0.451]], "relaxed_in": "r²SCAN+rVV10", "starting_structure": "a guess, made by putting other elements into another crystal's structure, and relaxing or resizing it with learned potentials"}, "values": {"mean_charges_e": {"V": 1.49, "S": -0.33}, "charges_of_unlike_sites_e": {"S1": -0.37, "S2": -0.21, "S3": -0.39, "S4": -0.35, "S5": -0.36}, "mean_basin_volumes_Å3": {"V": 8.5, "S": 23.6}}, "ground_state": {"method": "r²SCAN+rVV10", "program": "our DFT code", "energy_above_hull_meV_per_atom": 25, "magnetic_order": "antiferromagnetic"}, "run_times": {"this_property": ["Our DFT code, r²SCAN+rVV10 single point with Bader charges (44 atoms, 54 k-points, spin-polarised): 1.7 min on 16 vCPUs (AMD EPYC)."]}}